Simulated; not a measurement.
{"formula": "Y3Pt2Si2", "space_group": "Cmcm", "property": "electric field gradients and quadrupole couplings", "method": {"name": "r²SCAN", "program": "dft", "known_error": "These runs use's own PAW data, which differ from the ground state's."}, "notes": ["The gradients are for atoms at rest. Vzz is the tensor's principal value of largest size. A site's number counts its element's sites in the structure's order.", "Spin–orbit coupling is left out, which can move the gradients at and beside Pt. In our tests it moved some heavy elements' by next to nothing, and Bi's in Bi₂Se₃ by over half."], "caution": "Some of these results are doubtful; see the notes after them.", "values": {"sites": {"Y1": {"Vzz_1e21_V_per_m2": 2.77, "asymmetry": 0.38}, "Y2": {"Vzz_1e21_V_per_m2": 2.74, "asymmetry": 0.29}, "Pt1": {"Vzz_1e21_V_per_m2": -9.91, "asymmetry": 0.48, "Vzz_axis": "along a"}, "Pt2": {"Vzz_1e21_V_per_m2": 23.6, "asymmetry": 0.24, "Vzz_axis": "along a"}, "Si": {"Vzz_1e21_V_per_m2": 2.72, "asymmetry": 0.27}}}, "structure": {"cell": {"a": 4.003, "b": 10.499, "c": 13.633}, "sites": [["Y", "4c", 0, 0.0052, 0.25], ["Y", "8f", 0, 0.2865, 0.603], ["Pt", "4a", 0, 0, 0], ["Pt", "4c", 0, 0.2933, 0.25], ["Si", "8f", 0, 0.4293, 0.09]], "relaxed_in": "r²SCAN", "starting_structure": "a guess, made by putting other elements into another crystal's structure, and relaxing or resizing it with learned potentials"}, "ground_state": {"method": "r²SCAN", "program": "dft", "energy_above_hull_meV_per_atom": 7, "magnetic_order": "none"}, "notes_on_the_results": {"notes": ["By Löwdin's projections in the DFT code, Pt1's d orbitals hold 8.91 electrons, and dxy + dx²−y² − (dxz + dyz)/2 − dz² is +0.15, with z along the axis of Vzz; Pt2's d orbitals hold 8.97 electrons, and dxy + dx²−y² − (dxz + dyz)/2 − dz² is −0.04, with z along the axis of Vzz. These counts move charge from anions to cations, so they compare only between sites with like neighbours, and to about 0.03 electron. A positive imbalance makes Vzz more positive, but uneven p orbitals, which aren't counted, often outweigh it.", "The gradient at Pt1 and Pt2 is what is left of large parts that cancel.", "At Y1, Y2 and Si, a coarser mesh of k-points may change the gradient by up to a quarter, or by 0.04 × 10²¹ V/m² where it is small.", "We haven't compared a gradient at Pt1 and Pt2 with measurement, so the known error doesn't cover it."]}, "run_times": {"this_property": ["r²SCAN single point with electric field gradients (14 atoms, 648 k-points): 2.2 min on 4 vCPUs (Intel Xeon).", "r²SCAN single point with electric field gradients on a coarser k-mesh as a check (14 atoms, 300 k-points): 43 s on 4 vCPUs (Intel Xeon).", "r²SCAN single point (14 atoms, 300 k-points): 15 s on 16 vCPUs (AMD EPYC).", "Together these used 16 vCPU-minutes."]}}